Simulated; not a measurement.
{"material": "Fm-3m Co(100) on I-4 ZnAl₂Se₄(100)", "family": "metals on semiconductors and insulators", "design": {"substrate": "ZnAl2Se4", "film": "Co Fm-3m", "fit": 1}, "method": "One abrupt interface between two stoichiometric slabs in vacuum, at 0 K, with the film strained to the substrate. Indices are on the axes of each space group's standard setting. Each crystal was relaxed beforehand in r²SCAN+rVV10 in VASP. The learned potential PET-MAD ranked its faces and endings, and with D3 chose the arrangement, and but for magnetic metals and some other magnets set the film's thinning and inner displacements and each slab's far face, which DFT holds as they are. r²SCAN+rVV10 in our DFT code (PAW, 480 eV, dipole correction) relaxed up to 6 Å on each side of the interface, and the same atoms of each slab alone, for up to three pairs of endings. The values are those of the pair with the highest work of separation less the cost of its two cuts, which is the potential's less what the bare slabs gain in DFT. Band edges are those of the unstrained bulk crystals in HSE06, plus any spin–orbit shift from r²SCAN in VASP, lined up by the atoms' potentials in each slab's middle, and followed to the interface along any field there.", "check_against_measurements": {"summary": "The barriers were compared with published measurements on 249 pairs, whatever face was measured and with a pair's two barriers related by its measured gap, and were 0.45 eV off for electrons and 0.53 for holes (root mean square), with the largest misses on wide gaps. Their differences between two substrates under one metal beat predicting none, though for electrons only narrowly without the gaps of over 5 eV, but those between two metals on one substrate didn't: they were 0.44 eV off against 0.38, though 70% of those measured at 0.2 eV or more had the right sign. The works were compared with those of 62 pairs, mostly from liquid drops on ceramics or glass and then raised by 28% (the median by which the solid metals' calculated surface energies exceed their liquids' measured surface tensions), and were 0.76 J/m² too high on average, most of all on nitrides, SiC and diamond, and their differences were worse than predicting none (1.04 against 0.54 J/m²). The dipole is unchecked. Where two metals' barriers were calculated to differ by 0.65 eV or more, the measured difference was typically a third of that, so a ranking of metals is the calculation's, and may not hold in real contacts. The 25 electron barriers that were calculated at 0.6 eV or less, with 1.5 eV or more for holes, were 0.5 eV too low on average. About a fifth of the library was added after this comparison: most of its magnets, ordered alloys and semimetals, every crystal of over 24 atoms, and those with Pr, Nd or a noble gas. Eleven electron barriers with those metals, seven of them Cr's, were then 0.77 eV off, or 0.43 without Cr on BN, which was 2.2 eV too low. Three more were stopped unfinished.", "properties": {"electron barrier": {"bar": "missed, with an error in a change of substrate of 0.63 eV, against a bar of 0.40 and 1.31 for predicting no change", "least_change_taken_as_resolved": "0.65 eV"}, "hole barrier": {"bar": "missed, with an error in a change of substrate of 0.80 eV, against a bar of 0.40 and 1.71 for predicting no change", "least_change_taken_as_resolved": "0.8 eV"}}, "failed": {"a barrier's change between two metals on one substrate": "an error of 0.44 eV, against a bar of 0.40 and 0.38 for predicting no change", "work of separation": "an error in a change of 1.04 J/m², against a bar of 0.45 and 0.54 for predicting no change"}}, "warnings": ["Nothing tests how far the two crystals would react in time, or whether this interface could be grown. Other faces, endings or oxygen contents can give very different values."], "caution": "Some of these results are doubtful; see the notes after them.", "substrate": {"formula": "ZnAl2Se4", "space_group": "I-4", "lattice_lengths_A": [5.543, 5.543, 10.852], "face": "(100)", "cells_in_the_ending": 1, "outer_planes_before_relaxing": "Se₂, ZnAl₂ at 1.5 Å, Se₄ at 2.8 Å (the cut goes through a plane of Se₄, and leaves it partly filled, with Se₂)", "on_the_relaxed_bare_face": "each element's outermost atom lies at a depth of 0.0 Å for Se, 1.3 Å for Al and 1.8 Å for Zn", "hse06_gap_eV": 3.23, "r2scan_rvv10_gap_without_spin_orbit_coupling_eV": 2.89, "spin_orbit_coupling_included": true, "bare_ionisation_energy_eV": 7.28, "bare_electron_affinity_eV": 4.05}, "film": {"formula": "Co", "space_group": "Fm-3m", "lattice_lengths_A": [3.502, 3.502, 3.502], "face": "(100)", "cells_in_the_ending": 1, "outer_planes_before_relaxing": "Co, Co at 1.8 Å", "note": "The lattice lengths are the unstrained crystal's, and the bare levels the strained film's.", "bare_work_function_eV": 4.49}, "fit": "10 cells of Co(100) on 1 of ZnAl₂Se₄(100), with [01-3] along [010], in 60.2 Å² and 119 atoms; the film is strained by +0.1% and −2.0% in the plane and +1.1% along its normal", "values": {"electron_barrier_eV": 1.95, "hole_barrier_eV": 1.28, "work_of_separation_J_per_m2": 1.24, "shortest_distance_across_A": 2.31, "interface_dipole_eV": -1.5}, "standard_errors": {}, "definitions": {"electron_barrier_eV": "The substrate's conduction edge less the Fermi level.", "hole_barrier_eV": "The Fermi level less the substrate's valence edge.", "work_of_separation_J_per_m2": "The energy to part the interface into two relaxed slabs, with the film still strained.", "shortest_distance_across_A": "The shortest distance between an atom of the substrate and one of the film.", "interface_dipole_eV": "How far joining raises the film's levels against the substrate's, from where a common vacuum level puts them."}, "search": ["the learned potential PET-MAD, with D3's dispersion, relaxed 32 placings, and has a work of separation of 2.10 J/m² for this one", "ZnAl₂Se₄ ends, before relaxing and in one cell of its face, in Se₂, ZnAl₂ at 1.5 Å, Se₄ at 2.8 Å (the cut goes through a plane of Se₄, and leaves it partly filled, with Se₂)", "the potential has no spin, and was given Ni in place of Co", "in the search, ferromagnetic Co kept its bulk's structure throughout"], "other_endings": [], "bonding": "shortest distance across 2.31 Å (Co–Se, the film's atom first); contacts within 1.17 times their covalent radii and 0.7 Å of both atoms' shortest: Co–Se 13.3 per nm² at 2.31–2.57 Å, Co–Zn 6.6 per nm² at 2.48–2.81 Å, Co–Al 10.0 per nm² at 2.55–2.74 Å", "structure": {"cell_A": [[5.543, 0.0, 0.0], [0.0, 10.852, 0.0], [0.0, 0.0, 44.8]], "symbols": "Se Se Zn Al Al Se Se Se Se Zn Al Al Se Se Se Se Zn Al Al Se Se Se Se Zn Al Al Se Se Se Se Zn Al Al Se Se Se Se Zn Al Al Se Se Se Se Zn Al Al Se Se Co Co Co Co Co Co Co Co Co Co Co Co Co Co Co Co Co Co Co Co Co Co Co Co Co Co Co Co Co Co Co Co Co Co Co Co Co Co Co Co Co Co Co Co Co Co Co Co Co Co Co Co Co Co Co Co Co Co Co Co Co Co Co Co Co Co Co Co Co Co", "substrate_atoms": 49, "positions_from_the_learned_potential_A": [[1.46, 1.28, 6.87], [4.11, 4.14, 6.99], [0.35, 0.46, 8.71], [5.17, 4.98, 8.81], [2.74, 2.65, 8.22], [4.13, 6.88, 9.76], [1.45, 9.42, 9.82], [1.42, 3.95, 9.88], [4.1, 1.47, 9.91], [2.76, 5.45, 11.26], [2.79, 10.84, 11.23], [0.01, 8.15, 11.25], [1.37, 1.41, 12.56], [4.23, 3.99, 12.61], [4.08, 9.42, 12.65], [1.4, 6.86, 12.71], [0.0, 0.0, 14.02], [5.54, 5.43, 14.02], [2.77, 2.71, 14.02], [4.14, 6.86, 15.33], [1.46, 9.42, 15.39], [1.31, 3.99, 15.42], [4.17, 1.43, 15.48], [2.77, 5.43, 16.79], [2.77, 0.0, 16.79], [0.0, 8.14, 16.79], [1.37, 1.43, 18.1], [4.23, 3.99, 18.16], [4.08, 9.42, 18.19], [1.4, 6.86, 18.25], [0.0, 0.0, 19.56], [0.0, 5.43, 19.56], [2.77, 2.71, 19.56], [4.1, 6.8, 20.86], [1.43, 9.43, 20.87], [1.33, 4.01, 20.99], [4.23, 1.46, 21.0], [2.69, 5.46, 22.47], [2.87, 10.79, 22.22], [5.52, 8.1, 22.25], [1.82, 1.2, 23.94], [4.39, 4.17, 23.75], [4.02, 9.28, 23.6], [1.25, 6.99, 23.89], [2.04, 9.98, 25.45], [5.02, 5.84, 25.47], [3.41, 2.52, 25.24], [1.76, 4.57, 25.82], [5.0, 0.32, 25.82], [2.31, 3.01, 37.93], [3.97, 3.55, 36.16], [2.31, 3.01, 34.39], [3.97, 3.55, 32.62], [2.31, 3.01, 30.85], [3.97, 3.55, 29.08], [2.31, 3.01, 27.31], [3.42, 5.18, 37.93], [5.08, 5.72, 36.16], [3.42, 5.18, 34.39], [5.08, 5.72, 32.62], [3.42, 5.18, 30.85], [5.08, 5.72, 29.08], [3.42, 5.18, 27.31], [0.09, 4.1, 37.93], [1.75, 4.64, 36.16], [0.09, 4.1, 34.39], [1.75, 4.64, 32.62], [0.09, 4.1, 30.85], [1.75, 4.64, 29.08], [0.09, 4.1, 27.31], [2.31, 8.44, 37.93], [3.97, 8.98, 36.16], [2.31, 8.44, 34.39], [3.97, 8.98, 32.62], [2.31, 8.44, 30.85], [3.97, 8.98, 29.08], [2.31, 8.44, 27.31], [4.52, 7.35, 37.93], [0.64, 7.9, 36.16], [4.52, 7.35, 34.39], [0.64, 7.9, 32.62], [4.52, 7.35, 30.85], [0.64, 7.9, 29.08], [4.52, 7.35, 27.31], [1.2, 6.27, 37.93], [2.86, 6.81, 36.16], [1.2, 6.27, 34.39], [2.86, 6.81, 32.62], [1.2, 6.27, 30.85], [2.86, 6.81, 29.08], [1.2, 6.27, 27.31], [3.42, 10.61, 37.93], [5.08, 0.3, 36.16], [3.42, 10.61, 34.39], [5.08, 0.3, 32.62], [3.42, 10.61, 30.85], [5.08, 0.3, 29.08], [3.42, 10.61, 27.31], [0.09, 9.52, 37.93], [1.75, 10.07, 36.16], [0.09, 9.52, 34.39], [1.75, 10.07, 32.62], [0.09, 9.52, 30.85], [1.75, 10.07, 29.08], [0.09, 9.52, 27.31], [4.52, 1.93, 37.93], [0.64, 2.47, 36.16], [4.52, 1.93, 34.39], [0.64, 2.47, 32.62], [4.52, 1.93, 30.85], [0.64, 2.47, 29.08], [4.52, 1.93, 27.31], [1.2, 0.84, 37.93], [2.86, 1.38, 36.16], [1.2, 0.84, 34.39], [2.86, 1.38, 32.62], [1.2, 0.84, 30.85], [2.86, 1.38, 29.08], [1.2, 0.84, 27.31]], "relaxed_positions_A": [[1.46, 1.28, 6.87], [4.11, 4.14, 6.99], [0.35, 0.46, 8.71], [5.17, 4.98, 8.81], [2.74, 2.65, 8.22], [4.13, 6.88, 9.76], [1.45, 9.42, 9.82], [1.42, 3.95, 9.88], [4.1, 1.47, 9.91], [2.76, 5.45, 11.26], [2.79, 10.84, 11.23], [0.01, 8.15, 11.25], [1.37, 1.41, 12.56], [4.23, 3.99, 12.61], [4.08, 9.42, 12.65], [1.4, 6.86, 12.71], [0.0, 0.0, 14.02], [5.54, 5.43, 14.02], [2.77, 2.71, 14.02], [4.14, 6.86, 15.33], [1.46, 9.42, 15.39], [1.31, 3.99, 15.42], [4.17, 1.43, 15.48], [2.77, 5.43, 16.79], [2.77, 0.0, 16.79], [0.0, 8.14, 16.79], [1.37, 1.43, 18.1], [4.23, 3.99, 18.16], [4.08, 9.42, 18.19], [1.4, 6.86, 18.25], [0.0, 0.0, 19.56], [0.0, 5.43, 19.56], [2.77, 2.71, 19.56], [4.09, 6.8, 20.84], [1.43, 9.4, 20.85], [1.32, 3.99, 20.99], [4.23, 1.45, 21.0], [2.7, 5.45, 22.43], [2.86, 10.77, 22.2], [5.52, 8.09, 22.23], [1.78, 1.22, 23.87], [4.4, 4.09, 23.64], [4.0, 9.25, 23.58], [1.26, 6.97, 23.88], [2.08, 10.07, 25.4], [5.06, 5.72, 25.32], [3.4, 2.5, 25.18], [1.74, 4.42, 25.71], [4.9, 0.44, 25.75], [2.31, 3.03, 37.96], [3.97, 3.57, 36.19], [2.31, 3.03, 34.42], [3.97, 3.57, 32.65], [2.31, 3.03, 30.89], [3.95, 3.6, 29.13], [2.31, 3.01, 27.45], [3.42, 5.2, 37.96], [5.08, 5.74, 36.19], [3.42, 5.2, 34.42], [5.08, 5.74, 32.65], [3.41, 5.21, 30.89], [5.08, 5.75, 29.11], [3.42, 5.26, 27.29], [0.09, 4.11, 37.96], [1.75, 4.65, 36.19], [0.09, 4.11, 34.42], [1.75, 4.65, 32.65], [0.09, 4.12, 30.88], [1.75, 4.68, 29.15], [0.06, 4.12, 27.39], [2.31, 8.45, 37.96], [3.97, 8.99, 36.19], [2.31, 8.45, 34.42], [3.97, 8.99, 32.65], [2.31, 8.45, 30.88], [3.99, 8.98, 29.1], [2.34, 8.42, 27.36], [4.52, 7.37, 37.96], [0.64, 7.91, 36.19], [4.52, 7.37, 34.42], [0.64, 7.91, 32.65], [4.53, 7.37, 30.89], [0.65, 7.91, 29.08], [4.54, 7.36, 27.35], [1.2, 6.28, 37.96], [2.86, 6.82, 36.19], [1.2, 6.28, 34.42], [2.86, 6.82, 32.65], [1.19, 6.29, 30.88], [2.86, 6.82, 29.12], [1.22, 6.29, 27.38], [3.42, 10.62, 37.96], [5.08, 0.31, 36.19], [3.42, 10.62, 34.42], [5.08, 0.31, 32.65], [3.42, 10.61, 30.88], [5.1, 0.3, 29.14], [3.41, 10.61, 27.43], [0.09, 9.54, 37.96], [1.75, 10.08, 36.19], [0.09, 9.54, 34.42], [1.75, 10.08, 32.65], [0.1, 9.52, 30.88], [1.75, 10.07, 29.1], [0.12, 9.51, 27.33], [4.52, 1.94, 37.96], [0.64, 2.48, 36.19], [4.52, 1.94, 34.42], [0.64, 2.48, 32.65], [4.52, 1.94, 30.88], [0.64, 2.49, 29.12], [4.49, 2.0, 27.43], [1.2, 0.86, 37.96], [2.86, 1.4, 36.19], [1.2, 0.86, 34.42], [2.86, 1.4, 32.65], [1.2, 0.85, 30.88], [2.87, 1.39, 29.14], [1.2, 0.88, 27.39]], "largest_force_eV_per_A": 0.039}, "notes_on_the_results": {"known_limit": "Against measurements of liquid metals on crystals with a gap, this method's works of separation did worse than predicting no change. They are those of ideal, clean faces, and can be many times the measured ones, above all on diamond, SiC and nitrides. Our DFT code often warns that a k-mesh, which is shifted off Γ, lacks the crystal's symmetry. For 107 bulk crystals with that warning, the HSE06 gaps were within 0.1 eV of VASP's. Its effect on the slabs is untested. ", "warnings": ["ZnAl₂Se₄'s bare levels, and so the dipole, are those of its partly filled plane, and may be far from a real surface's. So may the line-up, where the crystals hardly bond.", "The joined cell has rearranged, moving an atom of Zn in ZnAl₂Se₄ by 2.2 Å, and another search could end elsewhere."]}, "run_times": ["structure search with the learned potential PET-MAD and D3 (119 atoms): 322 s on 16 vCPUs (AMD EPYC).", "r²SCAN+rVV10 potentials and edges of a bulk crystal in our DFT code (7 atoms): 7 s on 16 vCPUs (AMD EPYC).", "HSE06 band edges of a bulk crystal in our DFT code (7 atoms): 12 s on 16 vCPUs (AMD EPYC).", "r²SCAN+rVV10 relaxation of a slab in our DFT code, 3 runs (49 to 119 atoms): 35 to 3,839 s each on 16 vCPUs (Intel Xeon).", "r²SCAN+rVV10 single point of a slab in our DFT code (119 atoms): 801 s on 60 vCPUs (Intel Xeon).", "r²SCAN+rVV10 single point of a slab in our DFT code, 2 runs (49 to 70 atoms): 76 to 112 s each on 16 vCPUs (Intel Xeon)."]}